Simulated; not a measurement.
{"material": "Cu3Al", "structure_type": "space group Pmmn", "space_group": "Pmmn (59)", "method": "Plane-wave PAW DFT, on a perfect, fully ordered crystal. r²SCAN, PBEsol and RPBE each relaxed it at 0 K within its space group, and searched its primitive cell for a lower electronic or magnetic state. Each keeps its own lattice. The main method is r²SCAN, whose lattice and moments any further method takes, with no such search. Spin–orbit coupling is left out unless it's named. The values are thermal means at 295 K over the interpolated bands' Fermi surface, of both spins. ρλ is the resistivity times the mean free path if every state has the same path, and at equal specularity and reflection a lower one usually means that walls and grain boundaries cost less. Its mean is that of the mean conductivity. The ballistic conductance is per area of the named plane. Sheets are counted in the double-zone scheme where the space group sticks bands together. A separate HSE06 run did search for a lower state, and the doubts give its result. These values have no lab check of their own.", "conventional_cell_by_method": {"r²SCAN": {"a_A": 4.1873, "b_A": 5.1386, "c_A": 4.4771}, "PBEsol": {"a_A": 4.175, "b_A": 5.1232, "c_A": 4.4688}, "RPBE": {"a_A": 4.28, "b_A": 5.2605, "c_A": 4.5825}}, "primitive_cell_in_r²SCAN": {"vectors_A": [[4.1873, 0.0, 0.0], [0.0, 5.1386, 0.0], [0.0, 0.0, 4.4771]], "fractional_sites": [["Al", 0.0, 0.0, 0.6649], ["Al", 0.5, 0.5, 0.3351], ["Cu", 0.0, 0.5, 0.6675], ["Cu", 0.5, 0.0, 0.3325], ["Cu", 0.0, 0.2509, 0.1642], ["Cu", 0.0, 0.7491, 0.1642], ["Cu", 0.5, 0.2491, 0.8358], ["Cu", 0.5, 0.7509, 0.8358]]}, "by_method": {"r²SCAN": {"rho_lambda_1e-16_ohm_m2": {"along a": 6.81, "along b": 8.54, "along c": 7.94, "mean": 7.69}, "ballistic_conductance_1e15_S_m2": {"(001)": 0.933, "(100)": 1.05, "(010)": 0.942, "(110)": 0.997, "(101)": 1.01, "(011)": 0.959, "(111)": 0.983, "mean over all planes": 0.975}, "area_of_both_spins_per_A2": 39.7, "mean_speed_1e5_m_s": 10.5, "states_per_eV_and_atom": 0.309}, "PBEsol": {"rho_lambda_1e-16_ohm_m2": {"along a": 6.79, "along b": 8.39, "along c": 7.78, "mean": 7.6}, "ballistic_conductance_1e15_S_m2": {"(001)": 0.946, "(100)": 1.06, "(010)": 0.956, "(110)": 1.01, "(101)": 1.03, "(011)": 0.975, "(111)": 0.996, "mean over all planes": 0.987}, "area_of_both_spins_per_A2": 40.2, "mean_speed_1e5_m_s": 10.0, "states_per_eV_and_atom": 0.327}, "RPBE": {"rho_lambda_1e-16_ohm_m2": {"along a": 7.09, "along b": 8.38, "along c": 7.92, "mean": 7.76}, "ballistic_conductance_1e15_S_m2": {"(001)": 0.929, "(100)": 1.01, "(010)": 0.948, "(110)": 0.983, "(101)": 0.997, "(011)": 0.961, "(111)": 0.975, "mean over all planes": 0.967}, "area_of_both_spins_per_A2": 39.4, "mean_speed_1e5_m_s": 10.0, "states_per_eV_and_atom": 0.343}, "r²SCAN with spin–orbit coupling": {"rho_lambda_1e-16_ohm_m2": {"along a": 6.78, "along b": 8.59, "along c": 7.95, "mean": 7.7}, "ballistic_conductance_1e15_S_m2": {"(001)": 0.931, "(100)": 1.05, "(010)": 0.938, "(110)": 0.997, "(101)": 1.01, "(011)": 0.956, "(111)": 0.983, "mean over all planes": 0.974}, "area_of_both_spins_per_A2": 39.7, "mean_speed_1e5_m_s": 10.5, "states_per_eV_and_atom": 0.31}, "LAK": {"rho_lambda_1e-16_ohm_m2": {"along a": 6.75, "along b": 8.82, "along c": 8.16, "mean": 7.81}, "ballistic_conductance_1e15_S_m2": {"(001)": 0.912, "(100)": 1.06, "(010)": 0.918, "(110)": 0.988, "(101)": 1.0, "(011)": 0.937, "(111)": 0.97, "mean over all planes": 0.96}, "area_of_both_spins_per_A2": 39.1, "mean_speed_1e5_m_s": 10.5, "states_per_eV_and_atom": 0.303}, "TASK": {"rho_lambda_1e-16_ohm_m2": {"along a": 6.85, "along b": 8.67, "along c": 8.01, "mean": 7.77}, "ballistic_conductance_1e15_S_m2": {"(001)": 0.928, "(100)": 1.05, "(010)": 0.931, "(110)": 0.989, "(101)": 1.01, "(011)": 0.948, "(111)": 0.972, "mean over all planes": 0.966}, "area_of_both_spins_per_A2": 39.4, "mean_speed_1e5_m_s": 11.0, "states_per_eV_and_atom": 0.292}, "HSE06": {"rho_lambda_1e-16_ohm_m2": {"along a": 6.73, "along b": 8.49, "along c": 7.93, "mean": 7.64}, "ballistic_conductance_1e15_S_m2": {"(001)": 0.934, "(100)": 1.06, "(010)": 0.949, "(110)": 1.01, "(101)": 1.02, "(011)": 0.964, "(111)": 0.99, "mean over all planes": 0.981}, "area_of_both_spins_per_A2": 40.0, "mean_speed_1e5_m_s": 12.8, "states_per_eV_and_atom": 0.255}}, "mean_rho_lambda": {"range_across_methods_as_percent_of_their_mean": 2.8, "over_copper's_in_the_same_functional": {"r²SCAN": 1.17, "PBEsol": 1.16, "RPBE": 1.12, "r²SCAN with spin–orbit coupling": 1.17, "LAK": 1.18, "TASK": 1.18, "HSE06": 1.16}}, "sheets_in_r²SCAN_at_0_K_with_at_least_1_percent_of_the_area": [{"copies": 1, "form": "open", "percent_of_the_area": 49.0, "mean_speed_1e5_m_s": 10.7}, {"copies": 1, "form": "open", "percent_of_the_area": 43.0, "mean_speed_1e5_m_s": 10.5}, {"copies": 2, "form": "closed, around holes", "percent_of_the_area": 8.4, "mean_speed_1e5_m_s": 9.28}], "percent_of_the_projected_states_within_0.1_eV_of_the_Fermi_level_in_r²SCAN": {"Al s": 7, "Al p": 34, "Cu s": 15, "Cu p": 14, "Cu d": 29}, "notes_on_the_results": {"doubts": ["In HSE06 the program warned of a possible lower state, with a gap or unpaired spins, though true metals can get that warning too. A search of the primitive cell found none."]}, "run_times": ["r²SCAN relaxation of the crystal, with a search for lower electronic states, in the DFT code (8 atoms): 115 s on 16 vCPUs (AMD EPYC).", "PBEsol relaxation of the crystal, with a search for lower electronic states, in the DFT code (8 atoms): 76 s on 32 vCPUs (AMD EPYC).", "RPBE relaxation of the crystal, with a search for lower electronic states, in the DFT code (8 atoms): 78 s on 32 vCPUs (AMD EPYC).", "r²SCAN Fermi surface, in the DFT code (8 atoms): 38 s on 16 vCPUs (AMD EPYC).", "PBEsol Fermi surface, in the DFT code (8 atoms): 27 s on 16 vCPUs (AMD EPYC).", "RPBE Fermi surface, in the DFT code (8 atoms): 21 s on 16 vCPUs (AMD EPYC).", "r²SCAN with spin–orbit coupling Fermi surface, in the DFT code (8 atoms): 103 s on 16 vCPUs (AMD EPYC).", "LAK Fermi surface, in the DFT code (8 atoms): 23 s on 16 vCPUs (AMD EPYC).", "TASK Fermi surface, in the DFT code (8 atoms): 30 s on 16 vCPUs (AMD EPYC).", "HSE06 Fermi surface, in the DFT code (8 atoms): 102 s on 16 vCPUs (AMD EPYC).", "HSE06 Fermi surface after a search for lower electronic states, in the DFT code (8 atoms): 183 s on 16 vCPUs (AMD EPYC)."]}